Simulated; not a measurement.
{"series": "Adsorption of the compounds MH4 on amorphous HfO₂ with 6.7 F per nm²", "what_changes": "the central atom M", "about": "These values are gathered from the members' own records, and the series may have further members that aren't given here. A pair of members is compared in the methods that have both. The methods disagree on it if two put it in opposite orders, each by more than any stated margin, and it's otherwise too close to tell if one is within that margin. Signs are counted likewise. A percentage is null where the mean size is within the margin. Agreement between methods doesn't show that they're right.", "quantities": [{"quantity": "adsorption energy, in eV", "methods_and_checks": ["Plane-wave PAW DFT, with one adsorbate in a periodic slab's cell. A learned potential proposed the poses, r²SCAN+rVV10 relaxed the best, and the other functionals took its lowest structure, which they relaxed again on metals and left as it was elsewhere, so another form may be lower in them. Each value is for the lowest structure found in which the adsorbate stays whole, counted from the clean slab and the free adsorbate, and is negative for binding. A member that reacted in every start, or in effect in its lowest structure, is missing. Reactions weren't searched for and no barrier was calculated, so a member with no remark on a lower product may be only metastable too. Members can also differ in their cell, as each one's coverage shows, and unlike surfaces in their slab's thickness and in how fully they're ended."], "members": [{"member": "CH4", "note": "0.8 per nm²; H partly bonded to the surface's Hf at 2.72 Å, reaching below the outermost atoms; counted from a metastable form of the clean slab; its class is unchecked against measurements", "r²SCAN+rVV10": -0.31, "rev-vdW-DF2": -0.23, "RPBE-D3": -0.27, "HSE06-D3": -0.33, "ωB97M-V": -0.32}, {"member": "SiH4", "note": "0.8 per nm²; H partly bonded to the surface's Hf at 2.50 Å, reaching below the outermost atoms; counted from a metastable form of the clean slab; its class is unchecked against measurements", "r²SCAN+rVV10": -0.48, "rev-vdW-DF2": -0.39, "RPBE-D3": -0.44, "HSE06-D3": -0.57, "ωB97M-V": -0.53}, {"member": "GeH4", "note": "0.8 per nm²; H partly bonded to the surface's Hf at 2.50 Å, reaching below the outermost atoms; counted from a metastable form of the clean slab; its class is unchecked against measurements", "r²SCAN+rVV10": -0.49, "rev-vdW-DF2": -0.39, "RPBE-D3": -0.47, "HSE06-D3": -0.59, "ωB97M-V": -0.54}], "agreement": {"margin": 0.05, "all methods": {"on_each_member's_sign": {"agree": 3, "disagree": 0}, "on_each_pair's_order": {"agree": 2, "disagree": 0, "too_close_to_tell": 1}}, "rev-vdW-DF2 against r²SCAN+rVV10": {"on_each_member's_sign": {"agree": 3, "disagree": 0}, "on_each_pair's_order": {"agree": 2, "disagree": 0, "too_close_to_tell": 1}, "mean_difference": 0.09, "mean_absolute_difference_as_percent_of_the_mean_size": 21.1, "mean_absolute_difference_in_changes_between_members_as_percent_of_their_mean_size": 11.1}, "RPBE-D3 against r²SCAN+rVV10": {"on_each_member's_sign": {"agree": 3, "disagree": 0}, "on_each_pair's_order": {"agree": 2, "disagree": 0, "too_close_to_tell": 1}, "mean_difference": 0.0333, "mean_absolute_difference_as_percent_of_the_mean_size": 7.8, "mean_absolute_difference_in_changes_between_members_as_percent_of_their_mean_size": 11.1}, "HSE06-D3 against r²SCAN+rVV10": {"on_each_member's_sign": {"agree": 3, "disagree": 0}, "on_each_pair's_order": {"agree": 2, "disagree": 0, "too_close_to_tell": 1}, "mean_difference": -0.07, "mean_absolute_difference_as_percent_of_the_mean_size": 16.4, "mean_absolute_difference_in_changes_between_members_as_percent_of_their_mean_size": 44.4}, "ωB97M-V against r²SCAN+rVV10": {"on_each_member's_sign": {"agree": 3, "disagree": 0}, "on_each_pair's_order": {"agree": 2, "disagree": 0, "too_close_to_tell": 1}, "mean_difference": -0.0367, "mean_absolute_difference_as_percent_of_the_mean_size": 8.6, "mean_absolute_difference_in_changes_between_members_as_percent_of_their_mean_size": 22.2}}}]}